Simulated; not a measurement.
{"material": "P6₃/mmc Ta₂AlC(0001) on P6₃mc BeO(0001)A", "family": "metals on semiconductors and insulators", "design": {"substrate": "BeO", "film": "Ta2AlC", "fit": 1}, "method": "One abrupt interface between two stoichiometric slabs in vacuum, at 0 K, with the film strained to the substrate. Indices are on the axes of each space group's standard setting. Each crystal was relaxed beforehand in r²SCAN+rVV10 in VASP. The learned potential PET-MAD ranked its faces and endings, and with D3 chose the arrangement, and but for magnetic metals and some other magnets set the film's thinning and inner displacements and each slab's far face, which DFT holds as they are. r²SCAN+rVV10 in our DFT code (PAW, 480 eV, dipole correction) relaxed up to 6 Å on each side of the interface, and the same atoms of each slab alone, for up to three pairs of endings. The values are those of the pair with the highest work of separation less the cost of its two cuts, which is the potential's less what the bare slabs gain in DFT. Band edges are those of the unstrained bulk crystals in HSE06, plus any spin–orbit shift from r²SCAN in VASP, lined up by the atoms' potentials in each slab's middle, and followed to the interface along any field there.", "check_against_measurements": {"summary": "The barriers were compared with published measurements on 249 pairs, whatever face was measured and with a pair's two barriers related by its measured gap, and were 0.45 eV off for electrons and 0.53 for holes (root mean square), with the largest misses on wide gaps. Their differences between two substrates under one metal beat predicting none, though for electrons only narrowly without the gaps of over 5 eV, but those between two metals on one substrate didn't: they were 0.44 eV off against 0.38, though 70% of those measured at 0.2 eV or more had the right sign. The works were compared with those of 62 pairs, mostly from liquid drops on ceramics or glass and then raised by 28% (the median by which the solid metals' calculated surface energies exceed their liquids' measured surface tensions), and were 0.76 J/m² too high on average, most of all on nitrides, SiC and diamond, and their differences were worse than predicting none (1.04 against 0.54 J/m²). The dipole is unchecked. Where two metals' barriers were calculated to differ by 0.65 eV or more, the measured difference was typically a third of that, so a ranking of metals is the calculation's, and may not hold in real contacts. The 25 electron barriers that were calculated at 0.6 eV or less, with 1.5 eV or more for holes, were 0.5 eV too low on average. About a fifth of the library was added after this comparison: most of its magnets, ordered alloys and semimetals, every crystal of over 24 atoms, and those with Pr, Nd or a noble gas. Eleven electron barriers with those metals, seven of them Cr's, were then 0.77 eV off, or 0.43 without Cr on BN, which was 2.2 eV too low. Three more were stopped unfinished.", "properties": {"electron barrier": {"bar": "missed, with an error in a change of substrate of 0.63 eV, against a bar of 0.40 and 1.31 for predicting no change", "least_change_taken_as_resolved": "0.65 eV"}, "hole barrier": {"bar": "missed, with an error in a change of substrate of 0.80 eV, against a bar of 0.40 and 1.71 for predicting no change", "least_change_taken_as_resolved": "0.8 eV"}}, "failed": {"a barrier's change between two metals on one substrate": "an error of 0.44 eV, against a bar of 0.40 and 0.38 for predicting no change", "work of separation": "an error in a change of 1.04 J/m², against a bar of 0.45 and 0.54 for predicting no change"}}, "known_limit": "Against measurements of liquid metals on crystals with a gap, this method's works of separation did worse than predicting no change. They are those of ideal, clean faces, and can be many times the measured ones, above all on diamond, SiC and nitrides.", "warnings": ["Nothing tests how far the two crystals would react in time, or whether this interface could be grown. Other faces, endings or oxygen contents can give very different values."], "caution": "Some of these results are doubtful; see the notes after them.", "substrate": {"formula": "BeO", "space_group": "P6_3mc", "lattice_lengths_A": [2.689, 2.689, 4.366], "face": "(0001)A", "cells_in_the_ending": 4, "outer_planes_before_relaxing": "O, Be₄ at 1.7 Å, O₄ at 2.2 Å", "on_the_relaxed_bare_face": "each element's outermost atom lies at a depth of 0.0 Å for O and 1.0 Å for Be", "hse06_gap_eV": 9.59, "r2scan_rvv10_gap_without_spin_orbit_coupling_eV": 8.51, "spin_orbit_coupling_included": false, "bare_ionisation_energy_eV": 9.86, "bare_electron_affinity_eV": 0.26}, "film": {"formula": "Ta2AlC", "space_group": "P6_3/mmc", "lattice_lengths_A": [3.068, 3.068, 13.912], "face": "(0001)", "cells_in_the_ending": 1, "outer_planes_before_relaxing": "Ta, C at 1.3 Å, Ta at 2.5 Å", "on_the_relaxed_bare_face": "each element's outermost atom lies at a depth of 0.0 Å for Ta, 1.2 Å for C and 4.7 Å for Al", "note": "The lattice lengths are the unstrained crystal's, and the bare levels the strained film's.", "bare_work_function_eV": 5.11}, "fit": "3 cells of Ta₂AlC(0001) on 4 of BeO(0001)A, with [01-10] along [11-20], in 25.0 Å² and 96 atoms; the film is strained by +1.2% and +1.2% in the plane and −0.7% along its normal", "values": {"electron_barrier_eV": 4.29, "hole_barrier_eV": 5.3, "work_of_separation_J_per_m2": 2.85, "shortest_distance_across_A": 2.12, "interface_dipole_eV": 0.55}, "standard_errors": {"electron_barrier_eV": 0.07, "hole_barrier_eV": 0.07, "interface_dipole_eV": 0.07}, "definitions": {"electron_barrier_eV": "The substrate's conduction edge less the Fermi level.", "hole_barrier_eV": "The Fermi level less the substrate's valence edge.", "work_of_separation_J_per_m2": "The energy to part the interface into two relaxed slabs, with the film still strained.", "shortest_distance_across_A": "The shortest distance between an atom of the substrate and one of the film.", "interface_dipole_eV": "How far joining raises the film's levels against the substrate's, from where a common vacuum level puts them.", "standard_errors": "Rough allowances for tied endings, a field in a slab, charge in r²SCAN's bands or a semimetal's gap on the k-mesh. They aren't statistical, and leave out the method's own error."}, "search": ["the learned potential PET-MAD, with D3's dispersion, relaxed 32 placings of 4 pairs of endings, and has a work of separation of 3.19 J/m² for this one", "BeO(0001)A is made neutral by a partly filled outer plane, and ends, before relaxing and in 4 cells of its face, in O, Be₄ at 1.7 Å, O₄ at 2.2 Å", "Ta₂AlC ends, before relaxing and in one cell of its face, in Ta, C at 1.3 Å, Ta at 2.5 Å"], "other_endings": ["in the same DFT with Ta₂AlC ending in Al, Ta at 2.2 Å, which ranks 0.93 J/m² behind: electron barrier 4.08 eV, hole barrier 5.51 eV, dipole −0.05 eV and work of separation 2.00 J/m², with a bare work function of 4.30 eV for Ta₂AlC and Al–O nearest across (its joined cell's furthest atom, of Al, moved 0.08 Å; less sure, for a field in a slab, states deep in a bare slab's gap and a rearranged bare slab)", "in the same DFT with BeO ending in Be₃, O₄ at 0.5 Å, Be₄ at 2.2 Å, O₄ at 2.7 Å, which ranks 1.25 J/m² behind: electron barrier 4.82 eV, hole barrier 4.77 eV, dipole +2.47 eV and work of separation 1.15 J/m², with a bare ionisation energy of 7.41 eV for BeO and Ta–O nearest across (its joined cell's furthest atom, of Be, moved 0.25 Å; less sure, for a field in a slab and states deep in a bare slab's gap)"], "bonding": "shortest distance across 2.12 Å (Ta–O, the film's atom first); contacts within 1.17 times their covalent radii and 0.7 Å of both atoms' shortest: Ta–O 12.0 per nm² at 2.12–2.14 Å", "structure": {"cell_A": [[5.377, 0.0, 0.0], [-2.689, 4.657, 0.0], [0.0, 0.0, 46.08]], "symbols": "O O O Be Be Be Be O O O O Be Be Be Be O O O O Be Be Be Be O O O O Be Be Be Be O O O O Be Be Be Be O O O O Be Be Be Be O O O O Be Be Be Be O O O O Be Be Be Be O O O O Be Be Be Be O Al Ta C Ta Al Ta C Ta Al Ta C Ta Al Ta C Ta Al Ta C Ta Al Ta C Ta", "substrate_atoms": 72, "positions_from_the_learned_potential_A": [[2.69, 3.11, 6.9], [1.34, 0.78, 6.9], [-0.0, 3.11, 6.9], [1.34, 3.61, 7.41], [2.45, 1.69, 7.41], [-1.35, 3.88, 7.3], [0.24, 1.69, 7.42], [1.34, 3.9, 8.99], [2.7, 1.55, 8.99], [-1.34, 3.88, 9.04], [-0.01, 1.55, 8.99], [4.03, 0.78, 9.55], [2.72, 3.12, 9.55], [1.34, 0.74, 9.55], [-0.03, 3.12, 9.55], [4.03, 0.78, 11.18], [2.69, 3.1, 11.18], [1.34, 0.78, 11.18], [-0.0, 3.1, 11.18], [1.34, 3.88, 11.72], [2.69, 1.55, 11.72], [-1.34, 3.88, 11.72], [-0.0, 1.55, 11.72], [1.34, 3.88, 13.37], [2.69, 1.55, 13.37], [-1.34, 3.88, 13.37], [-0.0, 1.55, 13.37], [4.03, 0.78, 13.9], [2.69, 3.1, 13.9], [1.34, 0.78, 13.9], [-0.0, 3.1, 13.9], [4.03, 0.78, 15.55], [2.69, 3.1, 15.55], [1.34, 0.78, 15.55], [-0.0, 3.1, 15.55], [1.34, 3.88, 16.08], [2.69, 1.55, 16.08], [-1.34, 3.88, 16.08], [-0.0, 1.55, 16.08], [1.34, 3.88, 17.73], [2.69, 1.55, 17.73], [-1.34, 3.88, 17.73], [-0.0, 1.55, 17.73], [4.03, 0.78, 18.27], [2.69, 3.1, 18.27], [1.34, 0.78, 18.27], [-0.0, 3.1, 18.27], [4.03, 0.78, 19.92], [2.69, 3.1, 19.92], [1.34, 0.78, 19.92], [-0.0, 3.1, 19.92], [1.34, 3.88, 20.45], [2.69, 1.55, 20.45], [-1.34, 3.88, 20.45], [-0.0, 1.55, 20.45], [1.34, 3.88, 22.12], [2.69, 1.55, 22.12], [-1.35, 3.88, 22.12], [-0.0, 1.55, 22.13], [4.03, 0.77, 22.62], [2.69, 3.1, 22.61], [1.35, 0.78, 22.62], [-0.0, 3.1, 22.62], [4.03, 0.76, 24.31], [2.69, 3.1, 24.3], [1.36, 0.78, 24.31], [-0.01, 3.11, 24.32], [1.33, 3.86, 24.82], [2.71, 1.55, 24.81], [-1.36, 3.9, 24.82], [-0.0, 1.55, 24.82], [0.0, 1.54, 26.41], [2.69, 3.1, 39.18], [1.79, 4.65, 36.98], [-1.8, 4.65, 35.74], [2.68, 3.1, 34.49], [1.79, 4.65, 32.28], [2.69, 3.1, 30.06], [0.89, 0.0, 28.86], [4.5, 0.02, 27.62], [0.0, 4.65, 39.18], [1.79, 1.55, 36.98], [3.58, 1.55, 35.74], [-0.01, 4.65, 34.49], [1.79, 1.55, 32.28], [-0.0, 4.65, 30.05], [3.6, 1.55, 28.86], [1.76, 1.55, 27.62], [0.0, 1.54, 39.18], [-0.9, 3.1, 36.98], [0.89, 3.1, 35.74], [-0.01, 1.55, 34.49], [-0.9, 3.1, 32.28], [-0.0, 1.55, 30.1], [0.89, 3.09, 28.86], [-0.88, 3.06, 27.62]], "relaxed_positions_A": [[2.69, 3.11, 6.9], [1.34, 0.78, 6.9], [-0.0, 3.11, 6.9], [1.34, 3.61, 7.41], [2.45, 1.69, 7.41], [-1.35, 3.88, 7.3], [0.24, 1.69, 7.42], [1.34, 3.9, 8.99], [2.7, 1.55, 8.99], [-1.34, 3.88, 9.04], [-0.01, 1.55, 8.99], [4.03, 0.78, 9.55], [2.72, 3.12, 9.55], [1.34, 0.74, 9.55], [-0.03, 3.12, 9.55], [4.03, 0.78, 11.18], [2.69, 3.1, 11.18], [1.34, 0.78, 11.18], [0.0, 3.1, 11.18], [1.34, 3.88, 11.72], [2.69, 1.55, 11.72], [-1.34, 3.88, 11.72], [0.0, 1.55, 11.72], [1.34, 3.88, 13.37], [2.69, 1.55, 13.37], [-1.34, 3.88, 13.37], [0.0, 1.55, 13.37], [4.03, 0.78, 13.9], [2.69, 3.1, 13.9], [1.34, 0.78, 13.9], [0.0, 3.1, 13.9], [4.03, 0.78, 15.55], [2.69, 3.1, 15.55], [1.34, 0.78, 15.55], [0.0, 3.1, 15.55], [1.34, 3.88, 16.08], [2.69, 1.55, 16.08], [-1.34, 3.88, 16.08], [0.0, 1.55, 16.08], [1.34, 3.88, 17.73], [2.69, 1.55, 17.73], [-1.34, 3.88, 17.73], [0.0, 1.55, 17.73], [4.03, 0.78, 18.27], [2.69, 3.1, 18.27], [1.34, 0.78, 18.27], [0.0, 3.1, 18.27], [4.03, 0.78, 19.92], [2.69, 3.1, 19.92], [1.34, 0.78, 19.92], [0.0, 3.1, 19.92], [1.34, 3.88, 20.45], [2.69, 1.55, 20.45], [-1.34, 3.88, 20.45], [0.0, 1.55, 20.45], [1.34, 3.88, 22.1], [2.69, 1.55, 22.1], [-1.35, 3.88, 22.1], [-0.0, 1.55, 22.1], [4.03, 0.77, 22.63], [2.69, 3.1, 22.63], [1.35, 0.77, 22.63], [-0.01, 3.1, 22.63], [4.03, 0.76, 24.29], [2.68, 3.09, 24.28], [1.35, 0.77, 24.28], [-0.01, 3.1, 24.28], [1.32, 3.85, 24.83], [2.71, 1.54, 24.83], [-1.36, 3.89, 24.83], [-0.0, 1.55, 24.8], [0.01, 1.57, 26.39], [2.71, 3.13, 39.17], [1.81, 4.68, 36.96], [-1.78, 4.68, 35.72], [2.7, 3.13, 34.48], [1.81, 4.68, 32.26], [2.71, 3.13, 30.03], [0.91, 0.04, 28.81], [4.51, 0.05, 27.59], [0.02, 4.68, 39.17], [1.81, 1.58, 36.96], [3.6, 1.58, 35.72], [0.02, 4.68, 34.48], [1.81, 1.58, 32.26], [0.02, 4.69, 30.03], [3.62, 1.59, 28.81], [1.78, 1.59, 27.6], [0.02, 1.58, 39.17], [-0.88, 3.13, 36.96], [0.91, 3.13, 35.72], [0.02, 1.58, 34.48], [-0.88, 3.13, 32.26], [0.01, 1.58, 30.06], [0.9, 3.11, 28.82], [-0.85, 3.11, 27.6]], "largest_force_eV_per_A": 0.039}, "notes_on_the_results": {"warnings": ["The slab of BeO carries a field, by which its levels are put 0.45 eV higher at the interface than in its middle. The values are less sure for that.", "Alone, the slab of BeO has states deep in its gap, as a face that isn't fully reconstructed does. Its bare levels, the dipole and the work may therefore be far from a real surface's, and so may the line-up where the crystals hardly bond.", "Alone, the slab of BeO has rearranged, moving an atom of O by 1.6 Å. Its bare levels are that slab's, and the work is measured against it."]}, "run_times": ["structure search with the learned potential PET-MAD and D3 (96 atoms): 274 s on 16 vCPUs (AMD EPYC).", "r²SCAN+rVV10 potentials and edges of a bulk crystal in our DFT code (4 atoms): 3 s on 16 vCPUs (AMD EPYC).", "HSE06 band edges of a bulk crystal in our DFT code (4 atoms): 4 s on 16 vCPUs (AMD EPYC).", "r²SCAN+rVV10 relaxation of a slab in our DFT code, 7 runs (24 to 96 atoms): 26 to 483 s each on 16 vCPUs (AMD EPYC, Intel Xeon).", "r²SCAN+rVV10 single point of a slab in our DFT code, 7 runs (24 to 96 atoms): 21 to 265 s each on 16 vCPUs (AMD EPYC, Intel Xeon).", "r²SCAN+rVV10 relaxation of a slab in our DFT code (96 atoms): 1,863 s on 16 vCPUs (Intel Xeon)."]}